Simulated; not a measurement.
{"formula": "Ra3PI2", "space_group": "C2/m", "property": "Bader charges", "method": {"name": "r²SCAN+rVV10, with Bader's analysis of the density", "program": "our DFT code", "known_error": "In our tests on over 100 crystals, our DFT code's and VASP's mean charges of an element differed by 0.01 e in the median, and by about 0.3 e at most, in perchlorates, where our DFT code's match a calculation with all the electrons."}, "notes": ["A Bader charge is not an oxidation state: in a salt it's usually smaller, and in an alloy it also counts how the atoms share the space.", "Our own script averages the atoms' charges, and gives any maximum of the density on a bond between two like atoms of a non-metal or metalloid to those atoms.", "Electrons between the atoms, as in an electride, count as an atom's unless the density has a maximum there.", "The values leave out spin–orbit coupling.", "The remaining notes are on the crystal's structure and ground state.", "Nearly all the compounds of Ra from which the hull is built are copies of like elements' compounds, so a missing competing phase is likelier than usual."], "values": {"mean_charges_e": {"Ra": 1.31, "P": -2.04, "I": -0.94}, "mean_basin_volumes_Å3": {"Ra": 35.8, "P": 46.1, "I": 54.3}}, "structure": {"cell": {"a": 8.541, "b": 14.737, "c": 8.804, "beta": 108.75}, "sites": [["Ra", "4i", 0.2904, 0, 0.7875], ["Ra", "8j", 0.2455, 0.3193, 0.7806], ["P", "4g", 0, 0.3318, 0], ["I", "2a", 0, 0, 0], ["I", "2d", 0, 0.5, 0.5], ["I", "4h", 0, 0.1557, 0.5]], "relaxed_in": "r²SCAN+rVV10", "starting_structure": "a guess, made by putting other elements into another crystal's structure, with its cell estimated from like compounds, by learned potentials and a fit to DFT's volumes"}, "ground_state": {"method": "r²SCAN+rVV10", "program": "our DFT code", "energy_above_hull_meV_per_atom": 25, "magnetic_order": "none"}, "run_times": {"this_property": ["Our DFT code, r²SCAN+rVV10 single point with Bader charges (12 atoms, 192 k-points): 87 s on 16 vCPUs (Intel Xeon)."]}}